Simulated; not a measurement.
{"material": "Fd-3m ZnGa₂O₄(110) on P-43n Ag₃PO₄(110)", "family": "junctions of semiconductors and insulators", "design": {"substrate": "Ag3PO4", "film": "ZnGa2O4", "fit": 1}, "method": "One abrupt interface between two stoichiometric slabs in vacuum, at 0 K, with the film strained to the substrate. Indices are on the axes of each space group's standard setting. Each crystal was relaxed beforehand in r²SCAN+rVV10 in VASP. The learned potential PET-MAD ranked its faces and endings, and with D3 chose the arrangement, and but for magnetic metals and some other magnets set the film's thinning and inner displacements and each slab's far face, which DFT holds as they are. r²SCAN+rVV10 in our DFT code (PAW, 480 eV, dipole correction) relaxed up to 6 Å on each side of the interface, and the same atoms of each slab alone, for up to three pairs of endings. The values are those of the pair with the highest work of separation less the cost of its two cuts, which is the potential's less what the bare slabs gain in DFT. Band edges are those of the unstrained bulk crystals in HSE06, plus any spin–orbit shift from r²SCAN in VASP, lined up by the atoms' potentials in each slab's middle, and followed to the interface along any field there.", "check_against_measurements": {"summary": "The valence offsets were compared with published measurements on 103 pairs, whatever face was measured, and the conduction offsets on 40, many of them derived from measured gaps. They were 0.91 and 0.93 eV off (root mean square). Half of the valence offsets were within 0.38 eV, but 19 missed by over 1 eV, and the worst by 3.9 eV. Sorted afterwards, those with a face that is said to be made neutral by a partly filled plane, or with a warning of a field, did no better than predicting no change, and those with a gap of over 6 eV were about 1.2 eV off. The work and the dipole are unchecked. About a fifth of the library was added after this comparison: most of its magnets, ordered alloys and semimetals, every crystal of over 24 atoms, and those with Pr, Nd or a noble gas.", "properties": {"valence offset": {"bar": "missed, with a mean error in a change of 0.92 eV, against a bar of 0.35 and 1.76 for predicting no change", "least_change_taken_as_resolved": "0.95 eV"}, "conduction offset": {"bar": "missed, with a mean error in a change of 0.70 eV, against a bar of 0.35 and 1.42 for predicting no change", "least_change_taken_as_resolved": "0.95 eV"}}}, "known_limit": "Our DFT code often warns that a k-mesh, which is shifted off Γ, lacks the crystal's symmetry. For 107 bulk crystals with that warning, the HSE06 gaps were within 0.1 eV of VASP's. Its effect on the slabs is untested.", "warnings": ["Nothing tests how far the two crystals would react in time, or whether this interface could be grown. Other faces, endings or oxygen contents can give very different values."], "caution": "Some of these results are doubtful; see the notes after them.", "substrate": {"formula": "Ag3PO4", "space_group": "P-43n", "lattice_lengths_A": [5.982, 5.982, 5.982], "face": "(110)", "cells_in_the_ending": 1, "outer_planes_before_relaxing": "Ag, Ag₂O₂ at 1.0 Å, P₂O₄ at 2.1 Å (the cut goes through a plane of Ag₂, and leaves it partly filled, with Ag)", "on_the_relaxed_bare_face": "each element's outermost atom lies at a depth of 0.0 Å for Ag, 0.2 Å for O and 1.3 Å for P", "hse06_gap_eV": 1.77, "r2scan_rvv10_gap_without_spin_orbit_coupling_eV": 0.56, "spin_orbit_coupling_included": true, "bare_ionisation_energy_eV": 6.37, "bare_electron_affinity_eV": 4.6}, "film": {"formula": "ZnGa2O4", "space_group": "Fd-3m", "lattice_lengths_A": [8.322, 8.322, 8.322], "face": "(110)", "cells_in_the_ending": 1, "outer_planes_before_relaxing": "GaO₂, Zn₂Ga₂O₄ at 1.6 Å, Ga₂O₄ at 3.1 Å (the cut goes through a plane of Ga₂O₄, and leaves it partly filled, with GaO₂)", "on_the_relaxed_bare_face": "each element's outermost atom lies at a depth of 0.0 Å for O, 0.4 Å for Ga and 1.4 Å for Zn", "note": "The lattice lengths are the unstrained crystal's, and the bare levels the strained film's.", "hse06_gap_eV": 4.42, "r2scan_rvv10_gap_without_spin_orbit_coupling_eV": 3.2, "spin_orbit_coupling_included": true, "bare_ionisation_energy_eV": 8.61, "bare_electron_affinity_eV": 4.19}, "fit": "1 cell of ZnGa₂O₄(110) on 1 of Ag₃PO₄(110), with [1-10] along [001], in 50.6 Å² and 194 atoms; the film is strained by +1.7% and +1.7% in the plane and −1.1% along its normal", "values": {"valence_offset_eV": -2.49, "conduction_offset_eV": 0.16, "work_of_separation_J_per_m2": 1.05, "shortest_distance_across_A": 1.85, "interface_dipole_eV": -0.25, "alignment": "straddling (type I), with the lower conduction edge in Ag₃PO₄ and the higher valence edge in Ag₃PO₄"}, "standard_errors": {}, "definitions": {"valence_offset_eV": "The film's valence edge less the substrate's.", "conduction_offset_eV": "The film's conduction edge less the substrate's.", "work_of_separation_J_per_m2": "The energy to part the interface into two relaxed slabs, with the film still strained.", "shortest_distance_across_A": "The shortest distance between an atom of the substrate and one of the film.", "interface_dipole_eV": "How far joining raises the film's levels against the substrate's, from where a common vacuum level puts them."}, "search": ["the learned potential PET-MAD, with D3's dispersion, relaxed 32 placings, and has a work of separation of 1.11 J/m² for this one", "Ag₃PO₄ ends, before relaxing and in one cell of its face, in Ag, Ag₂O₂ at 1.0 Å, P₂O₄ at 2.1 Å (the cut goes through a plane of Ag₂, and leaves it partly filled, with Ag)", "ZnGa₂O₄ ends, before relaxing and in one cell of its face, in GaO₂, Zn₂Ga₂O₄ at 1.6 Å, Ga₂O₄ at 3.1 Å (the cut goes through a plane of Ga₂O₄, and leaves it partly filled, with GaO₂)"], "other_endings": [], "bonding": "shortest distance across 1.85 Å (Ga–O, the film's atom first); contacts within 1.17 times their covalent radii and 0.7 Å of both atoms' shortest: Ga–O 2.0 per nm² at 1.85 Å, O–Ag 4.0 per nm² at 2.13–2.18 Å, Zn–Ag 2.0 per nm² at 2.75 Å, Ga–Ag 2.0 per nm² at 2.81 Å", "structure": {"cell_A": [[5.982, 0.0, 0.0], [0.0, 8.46, 0.0], [0.0, 0.0, 60.48]], "symbols": "Ag O O Ag Ag P P O O O O Ag Ag O O Ag Ag O O Ag Ag P P O O O O Ag Ag O O Ag Ag O O Ag Ag P P O O O O Ag Ag O O Ag Ag O O Ag Ag P P O O O O Ag Ag O O Ag Ag O O Ag Ag P P O O O O Ag Ag O O Ag Ag O O Ag Ag P P O O O O Ag Ag O O Ag O Ga O Zn Zn Ga Ga O O O O O O Ga Ga O O Zn Zn Ga Ga O O O O O O Ga Ga O O Zn Zn Ga Ga O O O O O O Ga Ga O O Zn Zn Ga Ga O O O O O O Ga Ga O O Zn Zn Ga Ga O O O O O O Ga Ga O O Zn Zn Ga Ga O O O O O O Ga Ga O O Zn Zn Ga Ga O O O O O Ga O", "substrate_atoms": 96, "positions_from_the_learned_potential_A": [[5.54, 6.86, 7.26], [4.98, 4.51, 7.55], [1.56, 8.36, 7.48], [5.74, 1.02, 8.04], [3.03, 3.54, 7.93], [5.96, 4.26, 8.72], [2.69, 8.44, 8.51], [3.57, 7.17, 8.49], [3.6, 1.22, 8.26], [0.92, 3.06, 8.45], [0.85, 5.51, 8.97], [3.13, 5.5, 9.92], [5.92, 7.22, 10.04], [5.11, 3.98, 10.01], [2.06, 0.13, 9.95], [4.88, 1.98, 10.75], [1.93, 2.2, 10.73], [5.07, 8.46, 11.69], [2.11, 4.24, 11.68], [5.95, 5.13, 11.96], [2.92, 7.51, 11.89], [0.0, 0.0, 12.96], [2.99, 4.23, 12.96], [3.88, 2.97, 12.96], [3.88, 5.49, 12.96], [0.89, 7.2, 12.96], [0.89, 1.26, 12.96], [2.99, 1.06, 14.02], [0.0, 3.17, 14.02], [5.09, 0.0, 14.22], [2.1, 4.23, 14.22], [4.49, 6.34, 15.08], [1.5, 6.34, 15.08], [5.09, 4.23, 15.93], [2.1, 0.0, 15.93], [0.0, 1.06, 16.13], [2.99, 3.17, 16.13], [0.0, 4.23, 17.19], [2.99, 0.0, 17.19], [3.88, 7.2, 17.19], [3.88, 1.26, 17.19], [0.89, 2.97, 17.19], [0.89, 5.49, 17.19], [2.99, 5.29, 18.25], [0.0, 7.4, 18.25], [5.09, 4.23, 18.45], [2.1, 0.0, 18.45], [4.49, 2.11, 19.31], [1.5, 2.11, 19.31], [5.09, 0.0, 20.16], [2.1, 4.23, 20.16], [0.0, 5.29, 20.36], [2.99, 7.4, 20.36], [0.0, 0.0, 21.42], [2.99, 4.23, 21.42], [3.88, 2.97, 21.42], [3.88, 5.49, 21.42], [0.89, 7.2, 21.42], [0.89, 1.26, 21.42], [2.99, 1.06, 22.48], [0.0, 3.17, 22.48], [5.09, 0.0, 22.68], [2.1, 4.23, 22.68], [4.49, 6.34, 23.53], [1.5, 6.34, 23.53], [5.09, 4.23, 24.39], [2.1, 0.0, 24.39], [0.0, 1.06, 24.59], [2.99, 3.17, 24.59], [0.0, 4.23, 25.65], [2.99, 0.0, 25.65], [3.88, 7.2, 25.65], [3.88, 1.26, 25.65], [0.89, 2.97, 25.65], [0.89, 5.49, 25.65], [2.99, 5.51, 26.94], [0.03, 7.16, 26.92], [5.05, 4.22, 26.89], [2.11, 0.01, 26.93], [4.88, 2.14, 27.77], [1.87, 2.06, 27.81], [5.39, 0.11, 28.57], [1.94, 4.23, 28.55], [5.82, 5.02, 28.99], [3.18, 7.6, 29.0], [0.16, 8.38, 29.92], [2.86, 4.21, 29.83], [3.71, 2.91, 29.77], [3.78, 5.44, 29.8], [1.05, 7.14, 29.87], [1.01, 1.18, 30.22], [2.6, 1.64, 31.66], [5.67, 2.96, 31.08], [5.01, 8.22, 30.96], [1.97, 4.15, 31.08], [0.4, 5.53, 31.67], [4.81, 1.68, 53.22], [4.81, 8.45, 52.81], [4.81, 6.55, 52.86], [4.81, 3.05, 51.86], [1.82, 0.71, 51.24], [3.46, 6.14, 51.47], [0.18, 6.14, 51.47], [0.25, 8.17, 51.5], [0.35, 4.3, 51.56], [3.39, 8.18, 51.5], [3.29, 4.3, 51.56], [4.81, 6.4, 50.11], [1.82, 6.18, 50.41], [1.82, 4.08, 50.35], [4.81, 8.39, 50.05], [4.81, 1.89, 50.02], [1.82, 2.14, 50.03], [1.82, 7.3, 48.7], [4.81, 5.08, 48.63], [0.31, 2.07, 48.69], [3.33, 2.08, 48.69], [3.15, 4.03, 48.7], [3.42, 0.04, 48.67], [0.48, 4.03, 48.7], [0.22, 0.03, 48.67], [1.82, 2.14, 47.37], [4.81, 1.92, 47.37], [4.81, 8.38, 47.24], [1.82, 4.15, 47.24], [1.82, 6.15, 47.12], [4.81, 6.37, 47.12], [4.81, 3.11, 45.79], [1.82, 0.95, 45.79], [3.32, 6.26, 45.79], [0.32, 6.26, 45.79], [0.19, 8.26, 45.79], [0.46, 4.26, 45.79], [3.45, 8.26, 45.79], [3.18, 4.26, 45.79], [4.81, 6.37, 44.46], [1.82, 6.15, 44.46], [1.82, 4.15, 44.34], [4.81, 8.38, 44.33], [4.81, 1.92, 44.21], [1.82, 2.14, 44.21], [1.82, 7.34, 42.88], [4.81, 5.18, 42.88], [0.32, 2.03, 42.88], [3.31, 2.03, 42.88], [3.18, 4.03, 42.88], [3.45, 0.03, 42.88], [0.46, 4.03, 42.88], [0.19, 0.03, 42.88], [1.82, 2.14, 41.55], [4.81, 1.92, 41.55], [4.81, 8.38, 41.43], [1.82, 4.15, 41.42], [1.82, 6.15, 41.3], [4.81, 6.37, 41.3], [4.81, 3.11, 39.97], [1.82, 0.95, 39.97], [3.32, 6.26, 39.97], [0.32, 6.26, 39.97], [0.19, 8.26, 39.97], [0.46, 4.26, 39.97], [3.45, 8.26, 39.97], [3.18, 4.26, 39.97], [4.81, 6.37, 38.64], [1.82, 6.15, 38.64], [1.82, 4.15, 38.52], [4.81, 8.38, 38.52], [4.81, 1.92, 38.39], [1.82, 2.14, 38.39], [1.82, 7.34, 37.1], [4.81, 5.08, 37.16], [0.32, 2.05, 37.08], [3.32, 2.06, 37.09], [3.15, 4.02, 37.05], [3.43, 0.05, 37.06], [0.48, 4.02, 37.05], [0.21, 0.05, 37.06], [1.82, 2.11, 35.7], [4.8, 1.91, 35.75], [4.81, 8.42, 35.66], [1.8, 4.06, 35.46], [1.81, 6.24, 35.38], [4.81, 6.43, 35.67], [4.75, 3.13, 34.14], [1.86, 0.77, 34.36], [3.44, 6.15, 34.32], [0.2, 6.17, 34.37], [0.21, 8.26, 34.15], [0.34, 4.29, 34.24], [3.42, 8.13, 34.16], [3.21, 4.32, 34.23], [4.85, 6.41, 32.98], [4.82, 8.41, 32.81], [4.46, 1.8, 32.74]], "relaxed_positions_A": [[5.54, 6.86, 7.26], [4.98, 4.51, 7.55], [1.56, 8.36, 7.48], [5.74, 1.02, 8.04], [3.03, 3.54, 7.93], [5.96, 4.26, 8.72], [2.69, 8.44, 8.51], [3.57, 7.17, 8.49], [3.6, 1.22, 8.26], [0.92, 3.06, 8.45], [0.85, 5.51, 8.97], [3.13, 5.5, 9.92], [5.92, 7.22, 10.04], [5.11, 3.98, 10.01], [2.06, 0.13, 9.95], [4.88, 1.98, 10.75], [1.93, 2.2, 10.73], [5.07, 8.46, 11.69], [2.11, 4.24, 11.68], [5.95, 5.13, 11.96], [2.92, 7.51, 11.89], [0.0, 0.0, 12.96], [2.99, 4.23, 12.96], [3.88, 2.97, 12.96], [3.88, 5.49, 12.96], [0.89, 7.2, 12.96], [0.89, 1.26, 12.96], [2.99, 1.06, 14.02], [0.0, 3.17, 14.02], [5.09, 0.0, 14.22], [2.1, 4.23, 14.22], [4.49, 6.34, 15.08], [1.5, 6.34, 15.08], [5.09, 4.23, 15.93], [2.1, 0.0, 15.93], [0.0, 1.06, 16.13], [2.99, 3.17, 16.13], [0.0, 4.23, 17.19], [2.99, 0.0, 17.19], [3.88, 7.2, 17.19], [3.88, 1.26, 17.19], [0.89, 2.97, 17.19], [0.89, 5.49, 17.19], [2.99, 5.29, 18.25], [0.0, 7.4, 18.25], [5.09, 4.23, 18.45], [2.1, 0.0, 18.45], [4.49, 2.11, 19.31], [1.5, 2.11, 19.31], [5.09, 0.0, 20.16], [2.1, 4.23, 20.16], [0.0, 5.29, 20.36], [2.99, 7.4, 20.36], [0.0, 0.0, 21.42], [2.99, 4.23, 21.42], [3.88, 2.97, 21.42], [3.88, 5.49, 21.42], [0.89, 7.2, 21.42], [0.89, 1.26, 21.42], [2.99, 1.06, 22.48], [0.0, 3.17, 22.48], [5.09, 0.0, 22.68], [2.1, 4.23, 22.68], [4.49, 6.34, 23.53], [1.5, 6.34, 23.53], [5.09, 4.23, 24.39], [2.1, 0.0, 24.39], [0.0, 1.06, 24.59], [2.99, 3.17, 24.59], [0.0, 4.23, 25.65], [2.99, 0.0, 25.65], [3.88, 7.2, 25.65], [3.88, 1.26, 25.65], [0.89, 2.97, 25.65], [0.89, 5.49, 25.65], [2.97, 5.28, 26.72], [-0.0, 7.35, 26.72], [5.06, 4.23, 26.9], [2.13, -0.0, 26.95], [4.71, 2.17, 27.8], [1.71, 2.06, 27.82], [5.44, 0.19, 28.56], [1.9, 4.21, 28.56], [5.76, 5.29, 28.84], [3.19, 7.36, 28.77], [0.15, 8.38, 29.91], [2.78, 4.2, 29.85], [3.64, 2.9, 29.84], [3.69, 5.44, 29.91], [1.0, 7.11, 29.85], [1.03, 1.13, 30.31], [2.59, 1.66, 31.7], [5.66, 2.99, 30.83], [4.97, 8.2, 30.93], [1.85, 4.1, 31.09], [0.31, 5.54, 31.6], [4.8, 1.69, 53.17], [4.81, 8.45, 52.77], [4.8, 6.55, 52.82], [4.8, 3.05, 51.82], [1.81, 0.72, 51.2], [3.45, 6.15, 51.43], [0.17, 6.15, 51.43], [0.24, 8.18, 51.46], [0.35, 4.3, 51.52], [3.39, 8.18, 51.46], [3.28, 4.3, 51.52], [4.8, 6.4, 50.07], [1.81, 6.18, 50.36], [1.81, 4.09, 50.31], [4.8, 8.39, 50.0], [4.8, 1.89, 49.98], [1.81, 2.14, 49.99], [1.81, 7.3, 48.66], [4.8, 5.08, 48.58], [0.3, 2.08, 48.65], [3.32, 2.08, 48.64], [3.14, 4.03, 48.66], [3.41, 0.04, 48.62], [0.48, 4.03, 48.66], [0.21, 0.04, 48.62], [1.81, 2.14, 47.33], [4.8, 1.93, 47.33], [4.8, 8.38, 47.2], [1.81, 4.15, 47.2], [1.81, 6.16, 47.08], [4.8, 6.37, 47.07], [4.8, 3.11, 45.75], [1.81, 0.95, 45.74], [3.31, 6.26, 45.75], [0.32, 6.26, 45.75], [0.18, 8.26, 45.75], [0.45, 4.26, 45.75], [3.44, 8.26, 45.75], [3.17, 4.26, 45.75], [4.8, 6.37, 44.42], [1.81, 6.16, 44.42], [1.81, 4.15, 44.29], [4.8, 8.38, 44.29], [4.8, 1.93, 44.17], [1.81, 2.14, 44.16], [1.81, 7.34, 42.84], [4.8, 5.18, 42.84], [0.32, 2.03, 42.84], [3.31, 2.03, 42.84], [3.17, 4.03, 42.84], [3.44, 0.03, 42.84], [0.45, 4.03, 42.84], [0.18, 0.03, 42.84], [1.81, 2.14, 41.51], [4.8, 1.93, 41.51], [4.8, 8.38, 41.38], [1.81, 4.15, 41.38], [1.81, 6.16, 41.26], [4.8, 6.37, 41.26], [4.8, 3.11, 39.93], [1.81, 0.95, 39.93], [3.31, 6.26, 39.93], [0.32, 6.26, 39.93], [0.18, 8.26, 39.93], [0.45, 4.26, 39.93], [3.44, 8.26, 39.93], [3.17, 4.26, 39.93], [4.8, 6.37, 38.6], [1.81, 6.16, 38.6], [1.81, 4.15, 38.47], [4.8, 8.38, 38.47], [4.8, 1.93, 38.35], [1.81, 2.14, 38.35], [1.81, 7.35, 37.03], [4.8, 5.09, 37.1], [0.31, 2.05, 37.03], [3.31, 2.06, 37.03], [3.15, 4.02, 37.02], [3.43, 0.05, 37.04], [0.47, 4.02, 37.02], [0.19, 0.05, 37.03], [1.82, 2.11, 35.66], [4.8, 1.92, 35.71], [4.8, 8.42, 35.61], [1.8, 4.06, 35.42], [1.8, 6.23, 35.36], [4.8, 6.43, 35.64], [4.76, 3.14, 34.07], [1.86, 0.82, 34.22], [3.43, 6.16, 34.29], [0.19, 6.18, 34.33], [0.21, 8.27, 34.11], [0.34, 4.3, 34.23], [3.42, 8.15, 34.15], [3.22, 4.33, 34.21], [4.83, 6.42, 32.96], [4.81, 8.42, 32.76], [4.47, 1.81, 32.69]], "largest_force_eV_per_A": 0.055}, "notes_on_the_results": {"warnings": ["Ag₃PO₄'s bare levels, and so the dipole, are those of its partly filled plane, and may be far from a real surface's. So may the line-up, where the crystals hardly bond.", "ZnGa₂O₄'s bare levels, and so the dipole, are those of its partly filled plane, and may be far from a real surface's. So may the line-up, where the crystals hardly bond.", "The joined cell has rearranged, moving an atom of Ag in Ag₃PO₄ by 1.5 Å, and another search could end elsewhere.", "Alone, the slab of Ag₃PO₄ has rearranged, moving an atom of Ag by 2.1 Å. Its bare levels are that slab's, and the work is measured against it."]}, "run_times": ["structure search with the learned potential PET-MAD and D3 (194 atoms): 708 s on 16 vCPUs (AMD EPYC).", "r²SCAN+rVV10 potentials and edges of a bulk crystal in our DFT code, 2 runs (14 to 16 atoms): 4 to 12 s each on 16 vCPUs (AMD EPYC, Intel Xeon).", "HSE06 band edges of a bulk crystal in our DFT code, 2 runs (14 to 16 atoms): 15 to 18 s each on 16 vCPUs (AMD EPYC, Intel Xeon).", "r²SCAN+rVV10 relaxation of a slab in our DFT code, 3 runs (96 to 194 atoms): 85 to 946 s each on 16 vCPUs (AMD EPYC).", "r²SCAN+rVV10 single point of a slab in our DFT code, 3 runs (96 to 194 atoms): 59 to 455 s each on 16 vCPUs (AMD EPYC, Intel Xeon)."]}